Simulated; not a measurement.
{"property": "how strain changes a point defect's energies", "host": "bixbyite Sc2O3", "formula": "Sc2O3", "defect": "N on a site of O", "symbol": "N_O", "method": "Plane-wave PAW DFT, in a supercell of 160 sites with one k-point away from Γ, Gaussian smearing of 0.01 eV and no symmetry, at 0 K and without vibrations, dispersion or spin–orbit coupling. Each charge starts from its own lowest site, structure and spin, which a search of many sites, rebonded shapes and random moves had found in r²SCAN and HSE06, without strain and with an older build. HSE06 relaxed the atoms to 0.005 eV/Å without strain, and to 0.01 at each strain of the series. DD-r²SCAN and r²SCAN each moved the atoms again, without strain. Each method has its own lattice and elastic constants, and its cutoff's middle is 510 eV in HSE06, 570 eV in DD-r²SCAN and 570 eV in r²SCAN. DD-r²SCAN is a dielectric-dependent global hybrid on r²SCAN, whose 23.5% of exact exchange is the inverse of r²SCAN's optical permittivity. Each relaxed cell was searched for lower electronic states, with an open shell's net spin held. A strained one starts from the unstrained structure and magnetic order, so another form may come lower under strain. Dipoles come from the stress less the perfect supercell's, averaged over the defect's own symmetry. Charged formation energies have Kumagai and Oba's correction, with r²SCAN's static permittivity and its slope in the strain. Their dipoles take the band edge's own slope, in place of the program's estimated offset.", "known_error": "Against measurements, and as a share of their mean size, HSE06 missed the volumes of 12 dopants in Si, Ge, GaAs and diamond by 20% on average, the pressure shifts of 16 levels in Si, Ge, GaAs and InP by 19%, and the traceless dipoles of 6 defects in Si and diamond by 26%, with every clear sign right. Most of those levels' shifts are largely the band's own. No other host was checked, and so no oxide or nitride.", "definitions": "Strain and stress are positive in tension. The conventional cell's a lies along x and its b in the plane of x and y, and tensors are listed as xx, yy, zz, yz, xz and xy. The elastic dipole is minus the formation energy's slope in the strain, with the atoms' chemical potentials fixed. The relaxation volume is that energy's slope in the pressure, where 1 Å³ is 6.24 meV/GPa. It's the crystal's change of volume at a fixed number of sites. An atom's listed neighbours are only its nearest, and may leave out bonds that are over about a tenth longer. A charged defect's values depend on where its electrons go, and have the Fermi level tied to the valence band's top unless they name the conduction band. Where a strain splits either edge, dipoles and slopes take its mean, while the series takes the highest valence state and the lowest conduction one. Under biaxial strain the crystal is a film on the named plane with a free face, and under uniaxial stress a bar along the named direction with free sides, both by linear elasticity. Slopes are for the printed orientation under each equivalent plane or direction. The series takes at each sign the one that lowers the energy most, as if the defect could turn. Each charge is oriented and turned by itself, so the difference of two charges' printed slopes needn't be a level's. The values hold only for the printed form and its copies under the host's symmetry. Any form on an unlike site or along an unlike bond wasn't strained, though it can lie close in energy and have slopes of the other sign.", "notes": ["By the search it can also take the charge +4, at which it wasn't strained.", "All the methods share a supercell and k-point that needn't have the host's symmetry. Where an unpaired electron has nearly equal orbitals to choose from, that can pick one or turn the dipole."], "host_crystal": {"space_group": "Ia-3", "a_b_c_Å": {"HSE06": [9.825, 9.825, 9.825], "DD-r²SCAN": [9.799, 9.799, 9.799], "r²SCAN": [9.834, 9.834, 9.834]}, "volume_per_atom_Å3": {"HSE06": 11.85, "DD-r²SCAN": 11.76, "r²SCAN": 11.89}, "bulk_modulus_GPa": {"HSE06": 182, "DD-r²SCAN": 192, "r²SCAN": 182}, "elastic_constants_in_HSE06_GPa": {"C11": 292, "C12": 128, "C44": 95}, "band_gap_eV": {"HSE06": 5.71, "DD-r²SCAN": 6.73, "r²SCAN": 4.44}, "gap_under_pressure_meV_per_GPa": {"HSE06": 8.1, "DD-r²SCAN": 8.1, "r²SCAN": 8.3}, "dipole_to_add_per_unit_charge_for_the_conduction_band_in_HSE06_eV": [1.5, 1.5, 1.5, 0.0, 0.0, 0.0]}, "states": [{"charge": 2, "net_spin_μB": 1, "structure_in_HSE06": {"point_group_within_0.04_Å": "1", "in_words": "One N has 1 O at 1.36 Å and 1 Sc at 2.10 Å, and lies 0.76 Å from a site of O, which in the perfect crystal has 4 neighbours at a mean 2.12 Å. The host's other largest moves are O by 0.77 Å. The largest moments, in μB, are 0.59 on N and 0.24 on O.", "nearest_atoms_Å": ["N 0.00 0.00 0.00", "O -1.01 -0.91 0.00", "Sc -0.51 -0.45 -1.99"]}, "Bader_charges_and_volumes_in_HSE06": "N -0.61 e and 13.2 Å³; the perfect host's O -1.43 e and 14.1 Å³; the perfect host's Sc +2.14 e and 8.4 Å³", "elastic_dipole_eV": {"HSE06": [3.6, 2.7, 12.6, 0.7, 1.0, -2.9], "DD-r²SCAN": [3.4, 2.5, 12.7, 0.8, 1.2, -3.0], "r²SCAN": [3.5, 2.7, 12.4, 0.7, 1.0, -2.9]}, "relaxation_volume_Å3": {"HSE06": 5.5, "DD-r²SCAN": 5.2, "r²SCAN": 5.4}, "relaxation_volume_with_the_Fermi_level_at_the_conduction_band_Å3": {"HSE06": 8.1, "DD-r²SCAN": 7.8, "r²SCAN": 8.1}, "slopes_of_the_formation_energy": {"meV_per_%_of_biaxial_strain": {"(0 0 1)": {"HSE06": 47, "DD-r²SCAN": 54, "r²SCAN": 50}, "(0 1 0)": {"HSE06": -138, "DD-r²SCAN": -138, "r²SCAN": -135}, "(1 0 0)": {"HSE06": -122, "DD-r²SCAN": -122, "r²SCAN": -119}}, "meV_per_%_of_strain_under_uniaxial_stress": {"[1 1 0]": {"HSE06": 53, "DD-r²SCAN": 57, "r²SCAN": 55}, "[1 -1 0]": {"HSE06": -17, "DD-r²SCAN": -16, "r²SCAN": -17}, "[1 0 -1]": {"HSE06": -40, "DD-r²SCAN": -39, "r²SCAN": -39}, "[1 0 1]": {"HSE06": -65, "DD-r²SCAN": -67, "r²SCAN": -64}, "[0 1 -1]": {"HSE06": -38, "DD-r²SCAN": -37, "r²SCAN": -36}, "[0 1 1]": {"HSE06": -55, "DD-r²SCAN": -57, "r²SCAN": -54}}}}, {"charge": 0, "net_spin_μB": 1, "structure_in_HSE06": {"point_group_within_0.04_Å": "1", "in_words": "One N has 4 Sc at 2.10 to 2.31 Å, and lies on a site of O, which in the perfect crystal has 4 neighbours at a mean 2.12 Å. The largest moments, in μB, are 0.71 on N.", "nearest_atoms_Å": ["N 0.00 0.00 0.00", "Sc -0.91 1.62 -0.98", "Sc 1.58 -1.29 -0.63", "Sc -0.89 -1.28 1.52", "Sc 1.22 1.23 1.52"]}, "Bader_charges_and_volumes_in_HSE06": "N -1.36 e and 15.7 Å³", "elastic_dipole_eV": {"HSE06": [1.9, 4.0, 2.2, -0.8, -0.2, -1.0], "DD-r²SCAN": [2.1, 4.2, 2.3, -0.9, -0.2, -1.2], "r²SCAN": [1.9, 3.9, 2.1, -0.8, -0.3, -1.1]}, "relaxation_volume_Å3": {"HSE06": 2.4, "DD-r²SCAN": 2.4, "r²SCAN": 2.3}, "slopes_of_the_formation_energy": {"meV_per_%_of_biaxial_strain": {"(0 0 1)": {"HSE06": -39, "DD-r²SCAN": -42, "r²SCAN": -39}, "(0 1 0)": {"HSE06": -6, "DD-r²SCAN": -7, "r²SCAN": -4}, "(1 0 0)": {"HSE06": -45, "DD-r²SCAN": -47, "r²SCAN": -43}}, "meV_per_%_of_strain_under_uniaxial_stress": {"[1 1 0]": {"HSE06": -2, "DD-r²SCAN": -2, "r²SCAN": -1}, "[1 -1 0], [0 1 -1]": {"HSE06": -27, "DD-r²SCAN": -30, "r²SCAN": -27}, "[1 0 -1]": {"HSE06": -5, "DD-r²SCAN": -5, "r²SCAN": -6}, "[1 0 1]": {"HSE06": 0, "DD-r²SCAN": 0, "r²SCAN": 2}, "[0 1 1]": {"HSE06": -7, "DD-r²SCAN": -7, "r²SCAN": -6}}}}, {"charge": -1, "net_spin_μB": 0, "structure_in_HSE06": {"point_group_within_0.1_Å": "1", "in_words": "One N has 4 Sc at 2.03 to 2.10 Å, and lies on a site of O, which in the perfect crystal has 4 neighbours at a mean 2.12 Å.", "nearest_atoms_Å": ["N 0.00 0.00 0.00", "Sc -0.92 1.49 -1.03", "Sc 1.47 -1.26 -0.70", "Sc -0.92 -1.25 1.35", "Sc 1.13 1.14 1.36"]}, "Bader_charges_and_volumes_in_HSE06": "N -1.80 e and 16.0 Å³", "elastic_dipole_eV": {"HSE06": [3.9, 3.7, 3.4, -0.5, 0.6, -0.5], "DD-r²SCAN": [4.1, 3.9, 3.6, -0.6, 0.6, -0.6], "r²SCAN": [3.8, 3.6, 3.3, -0.5, 0.6, -0.5]}, "relaxation_volume_Å3": {"HSE06": 3.2, "DD-r²SCAN": 3.2, "r²SCAN": 3.2}, "relaxation_volume_with_the_Fermi_level_at_the_conduction_band_Å3": {"HSE06": 1.9, "DD-r²SCAN": 1.9, "r²SCAN": 1.8}, "slopes_of_the_formation_energy": {"meV_per_%_of_biaxial_strain": {"(0 0 1)": {"HSE06": -46, "DD-r²SCAN": -48, "r²SCAN": -44}, "(0 1 0)": {"HSE06": -41, "DD-r²SCAN": -42, "r²SCAN": -39}, "(1 0 0)": {"HSE06": -37, "DD-r²SCAN": -38, "r²SCAN": -35}}, "meV_per_%_of_strain_under_uniaxial_stress": {"[1 1 0]": {"HSE06": -11, "DD-r²SCAN": -11, "r²SCAN": -10}, "[1 -1 0]": {"HSE06": -24, "DD-r²SCAN": -26, "r²SCAN": -24}, "[1 0 -1], [0 1 1]": {"HSE06": -8, "DD-r²SCAN": -8, "r²SCAN": -7}, "[1 0 1]": {"HSE06": -23, "DD-r²SCAN": -24, "r²SCAN": -22}, "[0 1 -1]": {"HSE06": -20, "DD-r²SCAN": -22, "r²SCAN": -19}}}}], "levels": [{"transition": "(+2/0)", "above_the_valence_band_eV": {"HSE06": 1.88, "DD-r²SCAN": 2.26, "r²SCAN": 1.03}, "growth_of_its_distance_from_the_valence_band_meV_per_GPa": {"HSE06": -10, "DD-r²SCAN": -9, "r²SCAN": -10}, "growth_of_its_distance_from_the_conduction_band_meV_per_GPa": {"HSE06": 18, "DD-r²SCAN": 17, "r²SCAN": 18}}, {"transition": "(0/-1)", "above_the_valence_band_eV": {"HSE06": 2.19, "DD-r²SCAN": 2.85, "r²SCAN": 1.46}, "growth_of_its_distance_from_the_valence_band_meV_per_GPa": {"HSE06": 5, "DD-r²SCAN": 5, "r²SCAN": 5}, "growth_of_its_distance_from_the_conduction_band_meV_per_GPa": {"HSE06": 3, "DD-r²SCAN": 3, "r²SCAN": 3}}], "agreement_of_the_methods": "Each of the defect's volumes and slopes has 3 methods. Of the 28 that aren't close to zero, they agree on every sign, and their range is a median 7% of the largest size. They agree on the order of the charges' volumes.", "series_in_HSE06": {"hydrostatic_pressure": {"volume_change_%": [-1.5, 0.0, 1.5], "pressure_GPa": [2.83, 0.0, -2.64], "band_gap_eV": [5.734, 5.712, 5.69], "charge_+2": {"change_in_formation_energy_meV": [94, 0, -96], "the_same_at_the_conduction_band_meV": [137, 0, -141], "mean_distance_from_N_to_its_1_nearest_O_Å": [1.359, 1.36, 1.36]}, "charge_0": {"change_in_formation_energy_meV": [40, 0, -40], "mean_distance_from_N_to_its_4_nearest_Sc_Å": [2.171, 2.182, 2.193]}, "charge_-1": {"change_in_formation_energy_meV": [56, 0, -55], "mean_distance_from_N_to_its_4_nearest_Sc_Å": [2.055, 2.063, 2.071]}, "(+2/0)_above_the_valence_band_eV": [1.854, 1.881, 1.909], "(0/-1)_above_the_valence_band_eV": [2.21, 2.194, 2.179]}, "biaxial_strain_on_(0 0 1)_unless_another_is_named": {"strain_%": [-2.0, -1.0, 0.0, 1.0, 2.0], "stress_GPa": [-6.55, -3.17, 0.0, 2.97, 5.76], "volume_change_per_unit_strain": 1.13, "band_gap_eV": [5.673, 5.697, 5.712, 5.649, 5.582], "rise_of_the_valence_top_beyond_its_mean_slope_meV": [67, 31, 0, 46, 92], "charge_+2": {"plane": ["(0 0 1)", "(0 0 1)", null, "(0 1 0)", "(0 1 0)"], "change_in_formation_energy_meV": [8, 7, 0, -51, -108], "the_same_at_the_conduction_band_meV": [-71, -24, 0, -177, -369], "mean_distance_from_N_to_its_1_nearest_O_Å": [1.36, 1.36, 1.36, 1.36, 1.361]}, "charge_0": {"plane": ["(0 1 0)", "(0 1 0)", null, "(1 0 0)", "(1 0 0)"], "change_in_formation_energy_meV": [-12, 0, 0, -47, -97], "mean_distance_from_N_to_its_4_nearest_Sc_Å": [2.17, 2.176, 2.182, 2.192, 2.201]}, "charge_-1": {"plane": ["(1 0 0)", "(1 0 0)", null, "(0 0 1)", "(0 0 1)"], "change_in_formation_energy_meV": [5, 6, 0, -93, -188], "mean_distance_from_N_to_its_4_nearest_Sc_Å": [2.05, 2.056, 2.063, 2.071, 2.078]}, "(+2/0)_above_the_valence_band_eV": [1.871, 1.877, 1.881, 1.882, 1.886], "(0/-1)_above_the_valence_band_eV": [2.212, 2.201, 2.194, 2.149, 2.104]}, "uniaxial_stress_along_[1 1 0]_unless_another_is_named": {"strain_%": [-1.0, 0.0, 1.0], "stress_GPa": [-2.39, 0.0, 2.29], "volume_change_per_unit_strain": 0.43, "band_gap_eV": [5.704, 5.712, 5.688], "rise_of_the_valence_top_beyond_its_mean_slope_meV": [15, 0, 18], "charge_+2": {"direction": ["[1 1 0]", null, "[1 0 1]"], "change_in_formation_energy_meV": [-27, 0, -32], "the_same_at_the_conduction_band_meV": [-44, 0, -80], "mean_distance_from_N_to_its_1_nearest_O_Å": [1.36, 1.36, 1.36]}, "charge_0": {"direction": ["[1 0 1]", null, "[1 -1 0]"], "change_in_formation_energy_meV": [-4, 0, -28], "mean_distance_from_N_to_its_4_nearest_Sc_Å": [2.179, 2.182, 2.187]}, "charge_-1": {"direction": ["[1 0 -1]", null, "[1 -1 0]"], "change_in_formation_energy_meV": [-6, 0, -42], "mean_distance_from_N_to_its_4_nearest_Sc_Å": [2.062, 2.063, 2.068]}, "(+2/0)_above_the_valence_band_eV": [1.892, 1.881, 1.882], "(0/-1)_above_the_valence_band_eV": [2.192, 2.194, 2.18]}}, "run_times": ["HSE06 relaxation and search for lower states of the perfect supercell, in the DFT code (160 atoms): 33 s on one H200.", "HSE06 relaxation and search for lower states, in the DFT code, 3 runs (160 atoms): 1,093 to 2,459 s each on 16 vCPUs (AMD EPYC, Intel Xeon).", "HSE06 relaxations and searches for lower states under strain of the perfect supercell, in the DFT code, 8 runs (160 atoms): 60 to 115 s each on one H200.", "HSE06 relaxations and searches for lower states under strain, in the DFT code, 3 runs (160 atoms): 13,423 to 30,699 s each on 16 vCPUs (Intel Xeon).", "DD-r²SCAN relaxation and search for lower states of the perfect supercell, in the DFT code (160 atoms): 51 s on one H200.", "DD-r²SCAN relaxation and search for lower states, in the DFT code, 3 runs (160 atoms): 52 to 56 s each on one H100.", "r²SCAN relaxation and search for lower states of the perfect supercell, in the DFT code (160 atoms): 311 s on 8 vCPUs (AMD EPYC).", "r²SCAN relaxation and search for lower states, in the DFT code, 3 runs (160 atoms): 305 to 458 s each on 8 vCPUs (AMD EPYC, Intel Xeon)."]}